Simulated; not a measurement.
{"material": "amorphous As₂₂S₆₃.₂Te₁₄.₈", "family": "chalcogenide glasses", "design": {"Ge": 0, "As": 22, "Sb": 0, "Si": 0, "Ga": 0, "chalcogens": {"S": 81, "Te": 19}}, "nominal_atomic_percent": {"As": 22, "S": 63.18, "Te": 14.82}, "method": "One small cell of this glass, which a learned potential quenched from the melt. r²SCAN-D3 in the DFT code relaxed the atoms without spin, in a cell whose volume the potential had set, and HSE06 was run on the result. A gap lies between a cell's highest filled and lowest empty levels at Γ. The gap without tail states leaves about four orbitals per hundred atoms out of each band. The formation energy is from the elements' crystals, with no correction. The quench is many orders of magnitude faster than any real melt's, and the glass has no hydrogen or pores, so a deposited film may be denser or lighter. This composition may crystallise or unmix when it is really melted. In tests r²SCAN-D3 lowered the potential's resting cells by 20 to 75 meV/atom, so the potential's structures are approximate.", "check_against_measurements": "None of these values has been checked against measurements.", "atoms_in_the_cell": {"As": 18, "S": 51, "Te": 12}, "shows_crystalline_order": false, "formation_energy_ev_per_atom": 0.027, "r2scan_gap_ev": 0.285, "r2scan_gap_without_tail_states_ev": 1.613, "hse06_gap_ev": 0.472, "hse06_gap_without_tail_states_ev": 2.138, "relaxation": {"converged": true, "steps": 26, "energy_change_ev": -2.937, "largest_force_left_ev_per_angstrom": 0.044}, "structure_from_the_learned_potential": {"cubic_cell_side_angstrom": 13.172, "positions_angstrom": {"As": [[6.87, 0.743, 11.445], [8.101, 10.406, 3.78], [3.87, 2.291, 2.733], [4.003, 2.283, 10.335], [11.574, 7.216, 6.85], [5.178, 1.097, 5.796], [1.892, 9.267, 12.025], [10.876, 4.124, 5.562], [1.156, 11.128, 1.695], [8.426, 6.663, 0.705], [11.914, 0.417, 0.886], [10.576, 1.205, 3.657], [0.858, 5.464, 7.941], [13.11, 6.392, 13.006], [3.803, 10.37, 3.881], [8.018, 9.215, 11.776], [10.263, 1.803, 11.368], [2.959, 12.575, 12.211]], "S": [[8.213, 3.792, 2.073], [2.336, 5.167, 10.83], [11.632, 3.227, 3.617], [5.267, 0.45, 9.861], [8.593, 3.997, 5.27], [2.228, 1.909, 4.471], [9.57, 7.623, 12.168], [2.675, 9.556, 1.007], [9.847, 1.027, 1.51], [4.87, 2.955, 7.13], [8.245, 5.17, 3.633], [7.185, 2.972, 11.101], [12.422, 13.162, 3.057], [7.372, 0.895, 6.515], [2.051, 3.964, 4.612], [0.064, 9.454, 8.901], [2.195, 5.96, 12.705], [9.253, 11.611, 5.398], [12.933, 8.61, 12.523], [7.544, 6.466, 8.951], [1.139, 11.368, 11.625], [0.1, 12.812, 6.844], [0.566, 6.972, 6.26], [3.392, 4.488, 3.104], [3.16, 2.507, 8.184], [9.405, 4.616, 0.604], [7.655, 12.028, 6.607], [4.909, 2.803, 0.463], [2.008, 6.717, 9.491], [2.152, 1.248, 11.156], [1.9, 12.361, 7.773], [5.569, 0.895, 0.189], [5.795, 2.249, 3.929], [9.704, 10.293, 2.158], [6.561, 6.055, 12.686], [5.658, 6.191, 8.363], [4.373, 10.654, 5.993], [11.232, 0.246, 10.074], [2.321, 13.029, 1.2], [11.682, 9.402, 7.652], [10.787, 2.266, 6.872], [5.629, 6.769, 6.36], [7.022, 12.193, 2.941], [4.841, 10.019, 11.511], [1.675, 11.106, 3.916], [3.603, 7.083, 6.148], [11.932, 5.898, 8.68], [8.858, 2.828, 9.888], [6.419, 8.868, 1.783], [0.348, 6.477, 2.056], [9.433, 10.984, 11.9]], "Te": [[5.067, 9.935, 9.181], [7.903, 8.979, 9.041], [3.244, 7.73, 3.819], [11.573, 9.514, 3.479], [4.869, 7.372, 0.655], [6.02, 11.159, 0.965], [12.339, 3.423, 11.154], [2.198, 9.999, 7.412], [11.288, 6.817, 2.953], [13.12, 2.013, 7.383], [13.011, 2.87, 0.597], [9.329, 11.904, 9.676]]}}, "structure_relaxed_by_dft": {"cubic_cell_side_angstrom": 13.172, "positions_angstrom": {"As": [[7.053, 1.172, 11.75], [7.658, 10.928, 3.928], [3.931, 2.008, 2.52], [4.09, 2.228, 10.47], [11.56, 7.088, 6.932], [4.857, 1.578, 5.797], [1.857, 9.282, 11.809], [10.929, 3.931, 5.593], [1.066, 10.85, 1.664], [8.635, 6.452, 0.493], [12.158, 0.637, 0.627], [10.501, 1.188, 3.33], [0.571, 5.245, 8.295], [13.097, 6.658, 13.12], [3.946, 10.221, 3.817], [8.416, 8.807, 11.492], [10.231, 1.686, 10.955], [2.882, 12.542, 12.292]], "S": [[8.005, 4.019, 2.206], [2.33, 5.091, 11.119], [11.404, 3.354, 3.499], [5.406, 0.393, 10.415], [8.632, 4.071, 5.47], [2.294, 1.056, 4.858], [9.884, 7.127, 11.879], [2.708, 9.592, 0.752], [9.952, 1.12, 1.162], [4.055, 3.291, 7.098], [8.313, 5.263, 3.852], [7.412, 3.265, 10.885], [12.563, 0.324, 2.817], [6.833, 1.472, 7.041], [1.718, 2.909, 4.648], [0.147, 9.403, 8.828], [2.19, 6.272, 12.783], [8.691, 12.258, 5.584], [12.87, 8.719, 12.24], [8.123, 6.332, 8.668], [1.207, 11.416, 11.28], [0.159, 12.755, 6.467], [0.578, 6.599, 6.486], [2.196, 3.535, 2.715], [3.001, 2.156, 8.444], [9.469, 4.358, 0.793], [7.329, 12.67, 7.058], [4.722, 3.183, 0.726], [2.256, 6.312, 9.446], [2.208, 1.333, 11.361], [1.798, 12.292, 7.659], [6.293, 1.818, 0.606], [5.389, 2.915, 4.056], [9.692, 11.0, 2.83], [6.629, 6.215, 12.618], [6.274, 5.682, 8.203], [4.427, 10.766, 5.847], [10.954, 13.166, 9.612], [1.888, 12.983, 1.136], [11.725, 9.289, 7.586], [10.708, 1.979, 6.788], [5.924, 6.094, 6.209], [6.746, 12.535, 2.727], [5.187, 9.689, 11.546], [1.695, 10.738, 3.802], [4.099, 7.18, 6.396], [11.729, 6.071, 8.957], [8.782, 2.673, 9.468], [7.04, 9.291, 1.294], [0.379, 7.072, 2.142], [9.826, 10.528, 11.686]], "Te": [[5.537, 9.78, 9.205], [8.166, 8.871, 8.677], [3.422, 7.52, 4.157], [11.08, 9.583, 4.174], [5.596, 7.35, 1.334], [6.064, 11.336, 0.392], [12.209, 3.386, 10.941], [2.144, 9.932, 7.365], [11.32, 7.069, 3.08], [12.98, 1.762, 7.503], [12.997, 3.166, 0.401], [8.939, 11.879, 9.851]]}}, "run_times": ["a learned potential's quench at 0.5 K/ps in LAMMPS, 4 melts to a run, 4 runs (399 to 401 atoms): 7,306 to 7,444 s each on 4 vCPUs (AMD EPYC).", "a learned potential's quench of 6 small cells in LAMMPS (81 atoms): 334 s on 4 vCPUs (AMD EPYC).", "r²SCAN-D3 relaxation, 6 runs (81 to 82 atoms): 186 to 415 s each on 16 vCPUs (AMD EPYC).", "r²SCAN-D3 single point, 6 runs (81 to 82 atoms): 7 to 31 s each on 16 vCPUs (AMD EPYC, Intel Xeon).", "HSE06 single point, 6 runs (81 to 82 atoms): 17 to 54 s each on 16 vCPUs (AMD EPYC, Intel Xeon)."]}